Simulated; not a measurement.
{"formula": "Y2Ni7P4", "space_group": "Pmn2_1", "property": "plasma frequency and Fermi velocity", "method": {"name": "r²SCAN", "program": "The DFT code and BoltzTraP2 26.3.1", "known_error": "In our tests on 28 metals, its plasma frequencies missed the measured ones by 13% in the median and were mostly too high, most of all in the magnets Fe and FeSn, at 1.7 and 2.6 times the measured."}, "notes": ["BoltzTraP2 interpolated the bands from 288 irreducible k-points. The sums over the Fermi surface are at 300 K, without spin–orbit coupling. The plasma frequency is Drude's, unscreened. All electrons are taken to have one mean free path λ, which isn't calculated. Correlations that make electrons heavier are left out."], "structure": {"cell": {"a": 3.684, "b": 9.094, "c": 10.207}, "sites": [["Y", "2a", 0, 0.0584, 0], ["Y", "2a", 0, 0.4361, 0.2164], ["Ni", "2a", 0, 0.0581, 0.6958], ["Ni", "2a", 0, 0.0961, 0.3026], ["Ni", "2a", 0, 0.3058, 0.7919], ["Ni", "2a", 0, 0.4184, 0.5247], ["Ni", "2a", 0, 0.6866, 0.4836], ["Ni", "2a", 0, 0.7246, 0.8862], ["Ni", "2a", 0, 0.745, 0.1214], ["P", "2a", 0, 0.1821, 0.5058], ["P", "2a", 0, 0.4792, 0.9335], ["P", "2a", 0, 0.8113, 0.683], ["P", "2a", 0, 0.8447, 0.3105]], "relaxed_in": "r²SCAN", "starting_structure": "a guess, made by putting other elements into another crystal's structure, and relaxing or resizing it with learned potentials"}, "values": {"plasma_frequency_eV": 2.03, "rms_fermi_velocity_1e5_m_per_s": 1.93, "resistivity_times_mean_free_path_1e-16_ohm_m2": 25.3, "lowest_plasma_frequency_eV": 1.78, "highest_plasma_frequency_eV": 2.28, "resistivity_times_mean_free_path_along_best_axis_1e-16_ohm_m2": 19.7, "resistivity_times_mean_free_path_along_worst_axis_1e-16_ohm_m2": 30.9}, "ground_state": {"method": "r²SCAN", "program": "dft", "energy_above_hull_meV_per_atom": 0, "magnetic_order": "none"}, "notes_on_the_results": {"notes": ["The plasma frequency is 2.28 eV along a, 1.98 along c and 1.78 along b, with a root mean square of 2.03. On their own k-mesh, these sums have 0.55 states per eV and atom at the Fermi level.", "The resistivity times λ is 19.7 × 10⁻¹⁶ Ω m² along a, 28.2 along c and 30.9 along b, with a harmonic mean of 25.3."]}, "run_times": {"this_property": ["r²SCAN single point with band energies, 5 runs (26 atoms, 144 k-points): from 33 s (bands at 50 k-points) to 2.5 min (bands at 320 k-points) on 16 vCPUs (Intel Xeon), summing to 7.8 min.", "BoltzTraP2, band interpolation and Boltzmann transport, 3 runs (26 atoms): from 2 s (12 bands, 50 irreducible k-points) to 2 s (13 bands, 288 irreducible k-points) on 4 vCPUs (AMD EPYC), summing to 6 s.", "Together these used 2.1 vCPU-hours."]}}